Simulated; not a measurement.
{"formula": "CoGaGe", "space_group": "P4/nmm", "property": "magnetic ground state among collinear orders", "method": {"name": "r²SCAN", "program": "dft", "known_error": "On metals of V to Ni other than oxides and halides in our tests, it told rightly whether a magnet has a net moment or is an antiferromagnet in 82 of 96, made strong magnets' net moments 14% too large on average, and gave moments to 13 of 22 that have no magnetic order. Its competing phases and elements may have used one too. Put on one zero, their energies agreed within 0.13 meV per atom in nine of ten, but about one magnetic run in fifty ended in another state."}, "notes": ["The moments are spins alone, and a site's is that within a sphere whose radius is about 0.4 of its atom's shortest bond.", "r²SCAN can give a metal moments that are too large, or that the real one lacks, and can choose the wrong order."], "caution": "Some of these results are doubtful; see the notes after them.", "values": {"magnetic_order": "antiferromagnetic", "kind_of_order_is_decided_in_this_method": false, "net_moment_μB_per_formula_unit": 0.0, "site_moments_μB": {"Co": [0.75, -0.75]}, "list_of_orders": [{"order": "the ground state's order (spins opposed in none of the Co–Co pairs at 2.80 Å and all at 5.44 Å)", "energy_meV_per_magnetic_atom": -4.8}, {"order": "spins opposed in none of the Co–Co pairs at 2.80 Å and half at 5.44 Å", "energy_meV_per_magnetic_atom": -2.8}, {"order": "parallel spins", "energy_meV_per_magnetic_atom": 0}, {"order": "spins opposed in half of the Co–Co pairs at 2.80 Å and all at 5.44 Å", "energy_meV_per_magnetic_atom": 41}, {"order": "spins opposed in all of the Co–Co pairs at 2.80 Å and all at 5.44 Å (0.4 μB on Co)", "energy_meV_per_magnetic_atom": 119}]}, "structure": {"origin_choice": 2, "cell": {"a": 3.959, "c": 5.433}, "sites": [["Co", "2a", 0.75, 0.25, 0], ["Ga", "2c", 0.25, 0.25, 0.279], ["Ge", "2c", 0.25, 0.25, 0.7369]], "relaxed_in": "r²SCAN", "starting_structure": "a guess, made by putting other elements into another crystal's structure, and relaxing or resizing it with learned potentials"}, "ground_state": {"method": "r²SCAN", "program": "dft", "energy_above_hull_meV_per_atom": 0}, "notes_on_the_results": {"notes": ["By their coarse meshes of k-points, the list's energies can be several meV off.", "Learned potentials relaxed some other structures of this formula and put them higher, and DFT didn't calculate them, so one may still be lower.", "The magnetic order is undecided, since the lowest states are too close to rank with confidence. One of them has a net moment of 0.6 μB per formula unit, and the values are for another. Spins are parallel out to 3.96 Å, and opposed in all of the Co–Co pairs at 5.43 Å and in none at 5.60 Å. The spins form alternating (001) layers, 5.4 Å apart.", "This is the lowest state found from 12 collinear starts. The list's distances and energies, per Co, are from rougher runs with fewer k-points, on the structure relaxed from parallel spins. With the two compared states relaxed and with the full k-points, this state lies 0.7 meV per Co below parallel spins. The list leaves out further states, from +41 up."]}}